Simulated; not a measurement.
{"reaction": "Ir(Me-amd)(CO)2 + HCl → IrCl(CO)2 + HMe-amd", "what": "Protolysis in the gas: the Cl of HCl takes the place of Me-amd on Ir, and that leaves with its H.", "abbreviations": {"HMe-amd": "N,N'-dimethylacetamidine, C4H10N2", "Me-amd": "N,N'-dimethylacetamidinate, C4H9N2"}, "about": "One reaction of two uncharged molecules in the gas. The first is a precursor for atomic layer or chemical vapour deposition, a fragment of one or the product of its earlier exchanges, and the other a co-reactant, etchant, by-product or radical that it may meet. Such reactions run where doses overlap, and are only analogues of those on a surface. The reaction was listed by rule, so the same pair may react faster in another way, and its molecules may never have been made. Each is taken as a monomer, though some, such as BH3 and many of Al's, dimerise. Formulas show which atoms are joined, and no multiple bonds.", "method": {"program": "PySCF 2.15.1, in Gaussian basis sets with density fitting. Elements beyond Kr have scalar-relativistic core potentials, and lighter ones no relativity.", "search": "The learned potential OrbMol-v2 searched each molecule's shapes, conformers and spins. It sought the path from random guesses with the bonds half made, and by drawing the free molecules together, and followed each saddle down on both sides. Isomers of one complex are taken to interconvert freely.", "structures": "The lowest few forms of each molecule and the lowest path's saddles were relaxed in ωB97X-D3(BJ), in def2-TZVP with def2-SVP on C and H. So were that path's intermediates, and the reactants' complex and the deepest one where the potential binds them by over 34 kJ/mol, in one whole spin. That functional also gave the harmonic vibrations (by finite differences), the dipoles, the Mayer bond orders and the Hirshfeld charges, whose free atoms are spherical, spin-restricted Hartree–Fock ones.", "energies": "Single points on those structures in def2-TZVPD, with no counterpoise correction. ωB97M-V is the main method, and each molecule has the spin that is lowest in it. Open shells are unrestricted, and so is a singlet saddle, pair's complex or molecule with a partly filled d shell, where ωB97X-D3(BJ) finds that lower. Those states were tested for stability only in that functional, from which the others start. The d⁰ molecules of Cr, Ru and Os were tested too, unless a doubt says otherwise, but are taken as open shells only where all four functionals prefer that by 8 kJ/mol or more, since exact exchange favours it. Other singlet molecules are restricted and untested. r²SCAN has no exact exchange, and usually puts barriers too low. Spin–orbit coupling is left out, but for the levels of free O, OH and halogen atoms, which are from separate first-order PBE0 runs in our DFT code.", "thermal_terms": "Ideal gases at 1 bar, of rigid rotors with unscaled harmonic vibrations, each in one conformer. The entropy of modes under about 100 cm⁻¹ is damped by Grimme's formula. All the methods share these terms.", "rates": "Transition-state theory from the free reactants over each saddle, with Eckart's tunnelling. That is in series with their meeting, as hard spheres 5 Å across, and with the products' parting, by detailed balance with such a meeting (or for a single product, with its falling apart at kT/h). They're forward rates, in the limit of high pressure, with any complex in a steady state. An error of 10 kJ/mol changes one eightfold at 300 °C. The shared entropies' error can be tenfold too, and isn't in the spread."}, "known_errors": ["Against measurements on small molecules, ωB97M-V missed three of our five marks. Its reaction enthalpies are off by 7 kJ/mol on average (8%) in 27 cases with no transition metal, which passed, and by 20 (24%) in 14 with one, which missed. Its 16 rates of abstraction are off threefold on average, which passed. Its 12 other rates are off twentyfold, and their changes between like cases by 106%, which missed. The worst are its only two of transition metals: Ti(NMe2)4 with NH3 is ten million times too slow, for no known reason, and Fe(CO)4 with H2, which changes spin, 20,000 times too fast. Its 20 activation energies are off by 7 kJ/mol (42%), which missed. In that order CCSD(T), which lacks that Ti case, is off by 6%, 16%, elevenfold, eightfold and 21%. Four more cases have no calculated rate. Nearly all the rates are of silanes and germanes, and none is of Mo, W, Ru, Rh or Ir, nor of an exchange between centres, a silylation, an addition to an oxo or a transfer of O.", "In 47 random cases with a rate, most of them small, a separate search from other random starts gave one over ten times higher in 1 (2%), by 300,000 times, and over ten times lower in 2.", "DFT refines only the potential's lowest saddle for a stage, unless that fails. "], "molecules": {"Ir(Me-amd)(CO)2": {"spin": "singlet", "reacting_bonds": ["Ir–N 2.08 Å, order 0.51; summed over that group's 2 donor atoms, 1.02"], "charges_e": ["Ir +0.06"], "dipole_D": 4.9, "symmetry_number": 1}, "HCl": {"spin": "singlet", "reacting_bonds": ["H–Cl 1.28 Å, order 0.99"], "dipole_D": 1.26, "symmetry_number": 1}, "IrCl(CO)2": {"spin": "singlet", "reacting_bonds": ["Ir–Cl 2.23 Å, order 0.98"], "charges_e": ["Ir +0.11"], "dipole_D": 1.59, "symmetry_number": 2}, "HMe-amd": {"spin": "singlet", "reacting_bonds": ["H–N 1.00 Å, order 0.97"], "dipole_D": 2.53, "symmetry_number": 1}}, "reaction_enthalpy_at_298_K_kJ_mol": {"ωB97M-V": 67.3, "PW6B95-D3(BJ)": 63.5, "PBE0-D3(BJ)": 65.2, "r²SCAN-D4": 61.6, "range": "5.7 kJ/mol, 9% of their mean size", "signs": "agree"}, "of_which_zero_point_kJ_mol": 12.0, "reaction_entropy_at_298_K_J_mol_K": 43.5, "ωB97M-V_reaction_free_energy_at_1_bar_kJ_mol": {"100 °C": 50.0, "200 °C": 44.3, "300 °C": 38.5, "400 °C": 32.6}, "paths": [{"whole_spin": "singlet", "tries": 152, "path": "The lowest found. A lower one may exist.", "stages": [{"saddle_between": "the reactants' complex and the products' complex, by descents in DFT", "imaginary_mode_cm-1": "76i", "enthalpy_over_the_free_reactants_at_298_K_kJ_mol": {"ωB97M-V": -2.7, "PW6B95-D3(BJ)": 3.0, "PBE0-D3(BJ)": -6.1, "r²SCAN-D4": -7.2, "range": "10.2 kJ/mol, of values near zero", "signs": "differ"}, "of_which_zero_point_kJ_mol": 12.5, "entropy_at_298_K_J_mol_K": -161.9, "parting": ["Ir–N 2.09 Å, order 0.47; summed over that group's 2 donor atoms, 0.90", "H–Cl 1.75 Å, order 0.43"], "forming": ["Ir–Cl 3.15 Å, order 0.20", "H–N 1.12 Å, order 0.63"], "charge_on_the_first_reactants_atoms_e": 0.41, "structure_Å": "Ir 0.00 0.00 0.00; C -1.60 -1.72 2.28; H -1.45 -2.12 3.29; H -1.78 -2.55 1.58; H -2.49 -1.07 2.27; N -0.47 -0.94 1.81; C 0.58 -0.62 2.47; C 1.00 -1.02 3.84; H 2.00 -1.48 3.81; H 0.30 -1.72 4.30; H 1.07 -0.11 4.46; N 1.32 0.30 1.70; C 2.78 0.31 1.76; H 3.15 1.12 1.11; H 3.15 0.49 2.78; H 3.19 -0.65 1.39; C -1.23 -0.69 -1.18; O -2.00 -1.17 -1.89; C 0.79 0.96 -1.38; O 1.30 1.57 -2.21; Cl -0.38 2.54 1.82; H 0.85 1.30 1.90"}], "lowest_complexes_found": [{"what": "the products' complex", "enthalpy_over_the_free_reactants_at_298_K_kJ_mol": {"ωB97M-V": -129.4, "PW6B95-D3(BJ)": -124.6, "PBE0-D3(BJ)": -129.7, "r²SCAN-D4": -130.3, "range": "5.7 kJ/mol, 4% of their mean size", "signs": "agree"}, "entropy_at_298_K_J_mol_K": -140.5, "parting": ["Ir–N 2.10 Å, order 0.47", "H–Cl 3.07 Å, order 0.00"], "forming": ["Ir–Cl 2.34 Å, order 0.74", "H–N 1.01 Å, order 0.93"], "charge_on_the_first_reactants_atoms_e": 0.21}, {"what": "the reactants' complex", "enthalpy_over_the_free_reactants_at_298_K_kJ_mol": {"ωB97M-V": -30.1, "PW6B95-D3(BJ)": -30.1, "PBE0-D3(BJ)": -37.3, "r²SCAN-D4": -40.9, "range": "10.8 kJ/mol, 31% of their mean size", "signs": "agree"}, "entropy_at_298_K_J_mol_K": -138.9, "parting": ["Ir–N 2.08 Å, order 0.54; summed over that group's 2 donor atoms, 1.08", "H–Cl 1.33 Å, order 0.79"], "forming": ["Ir–Cl 3.45 Å, order 0.09", "H–N 2.83 Å, order 0.00"], "other_bonds_between_the_two": ["Ir–H 2.15 Å, order 0.21"], "charge_on_the_first_reactants_atoms_e": 0.11}]}], "rates": {"°C": [100, 200, 300, 400], "log10_rate_constant_cm3_per_molecule_and_s": {"ωB97M-V": [-16.6, -14.7, -14.3, -14.2], "PW6B95-D3(BJ)": [-16.1, -15.0, -14.8, -14.6], "PBE0-D3(BJ)": [-16.3, -14.4, -14.0, -13.9], "r²SCAN-D4": [-15.8, -14.1, -13.9, -13.8], "range": [0.8, 0.9, 0.9, 0.8]}, "ωB97M-V_log10_chance_per_collision": [-7.2, -5.3, -5.0, -4.9], "ωB97M-V_limited_at_300_°C_by": "a saddle", "ωB97M-V_tunnelling_factor_at_the_highest_saddle": [1.0, 1.0, 1.0, 1.0]}, "doubts": ["Some of these results are doubtful; see the notes after them."], "notes_on_the_results": {"doubts": ["Its highest saddle lies below the free reactants in electronic energy, where transition-state theory overstates the rate. No barrier was sought on the way into the complex before it.", "At 100 °C and 1 bar a complex's free energy in ωB97M-V is 77 kJ/mol under both the free reactants' and the products'. So once collisions have cooled it the pair can be held there, and the products may come far more slowly than this rate, which counts only free reactants."]}, "run_times": ["search over shapes, conformers and spins, with the learned potential OrbMol-v2, 4 runs (2 to 20 atoms): 10 to 117 s each on 4 vCPUs (AMD EPYC).", "ωB97X-D3(BJ) relaxations and vibrations, and single points in four functionals, in PySCF, 2 runs (6 to 20 atoms): 1,633 to 1,696 s each on 16 vCPUs (AMD EPYC).", "ωB97X-D3(BJ) relaxations and vibrations, and single points in four functionals, in PySCF (2 atoms): 8 s on 4 vCPUs (AMD EPYC).", "ωB97X-D3(BJ) relaxations and vibrations, and single points in four functionals, in PySCF (16 atoms): 518 s on 8 vCPUs (Intel Xeon).", "search for a reaction's path, with the learned potential OrbMol-v2, 2 runs (22 atoms): 717 to 1,360 s each on 16 vCPUs (AMD EPYC).", "ωB97X-D3(BJ) saddle search and vibrations, and single points in four functionals, in PySCF (22 atoms): 4,713 s on 16 vCPUs (AMD EPYC).", "ωB97X-D3(BJ) relaxation of a complex, its vibrations, and single points in four functionals, in PySCF, 2 runs (22 atoms): 2,173 to 2,817 s each on 16 vCPUs (AMD EPYC)."]}